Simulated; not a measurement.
{"series": "Diffusion of Bi along interfaces of Rh (fcc)", "what_changes": "the liner or cap", "about": "These values are gathered from the members' own records, and the series may have further members that aren't given here. A pair of members is compared in the methods that have both. The methods disagree on it if two put it in opposite orders, each by more than any stated margin, and it's otherwise too close to tell if one is within that margin. Signs are counted likewise. A percentage is null where the mean size is within the margin. Agreement between methods doesn't show that they're right.", "quantities": [{"quantity": "activation energy in the easiest direction, in eV", "methods_and_checks": ["r²SCAN forms and saddles in the DFT code, from a learned potential's search, with the other methods as single points on those structures, scaled to their own lattices. They're at 0 K, with one defect in a small periodic cell. Each activation energy counts from the lowest state in its own cell, so an interface that binds the mover can have a higher one than the crystal and still carry more. H, B, C, N and O were made to travel only as interstitials. Guests weren't tried inside the liner or cap. This sort missed its lab check, of activation energies along wires' interfaces. Differences between liners or caps were off by 0.39 eV, or 128% of their measured size. Real liners and caps are often amorphous, and ours are crystals."], "members": [{"member": "coincidence interface of Rh(111) with O-terminated α-quartz SiO2(0001)", "note": "For Bi as an interstitial, or on a site beside an interstitial Rh atom, at the interface: at its highest point in either direction the two sides have sheared by 0.4 Å, which one defect couldn't do to a wide interface, so that barrier may depend on the cell's width. For Bi as an interstitial, or on a site beside an interstitial Rh atom, at the interface: the host can rebuild around it into a structure that is 0.91 eV lower in r²SCAN, at the relaxations' settings. That was set aside, so its forms here are only metastable, and a route through rebuilt ones might have a lower top. For Bi as an interstitial, or on a site beside an interstitial Rh atom, at the interface: it probably lies lower just beyond the searched zone, so it may not stay at the interface.", "r²SCAN": 2.61, "PBEsol": 2.84, "RPBE": 2.28}, {"member": "coincidence interface of Rh(111) with Ti-terminated TiN(111)", "r²SCAN": 2.98, "PBEsol": 3.28, "RPBE": 2.75}, {"member": "coincidence interface of Rh(111) with β-Si3N4(0001)", "r²SCAN": 2.75, "PBEsol": 2.97, "RPBE": 2.55}], "agreement": {"margin": 0.05, "all methods": {"on_each_member's_sign": {"agree": 3, "disagree": 0}, "on_each_pair's_order": {"agree": 3, "disagree": 0}}, "PBEsol against r²SCAN": {"on_each_member's_sign": {"agree": 3, "disagree": 0}, "on_each_pair's_order": {"agree": 3, "disagree": 0}, "mean_difference": 0.25, "mean_absolute_difference_as_percent_of_the_mean_size": 9.0, "mean_absolute_difference_in_changes_between_members_as_percent_of_their_mean_size": 21.6}, "RPBE against r²SCAN": {"on_each_member's_sign": {"agree": 3, "disagree": 0}, "on_each_pair's_order": {"agree": 3, "disagree": 0}, "mean_difference": -0.253, "mean_absolute_difference_as_percent_of_the_mean_size": 9.1, "mean_absolute_difference_in_changes_between_members_as_percent_of_their_mean_size": 35.1}}}, {"quantity": "segregation energy of the lowest state, in eV (negative where it's bound)", "methods_and_checks": ["r²SCAN forms and saddles in the DFT code, from a learned potential's search, with the other methods as single points on those structures, scaled to their own lattices. They're at 0 K, with one defect in a small periodic cell. Each activation energy counts from the lowest state in its own cell, so an interface that binds the mover can have a higher one than the crystal and still carry more. H, B, C, N and O were made to travel only as interstitials. Guests weren't tried inside the liner or cap. This sort missed its lab check, of activation energies along wires' interfaces. Differences between liners or caps were off by 0.39 eV, or 128% of their measured size. Real liners and caps are often amorphous, and ours are crystals."], "members": [{"member": "coincidence interface of Rh(111) with O-terminated α-quartz SiO2(0001)", "note": "For Bi as an interstitial, or on a site beside an interstitial Rh atom, at the interface: at its highest point in either direction the two sides have sheared by 0.4 Å, which one defect couldn't do to a wide interface, so that barrier may depend on the cell's width. For Bi as an interstitial, or on a site beside an interstitial Rh atom, at the interface: the host can rebuild around it into a structure that is 0.91 eV lower in r²SCAN, at the relaxations' settings. That was set aside, so its forms here are only metastable, and a route through rebuilt ones might have a lower top. For Bi as an interstitial, or on a site beside an interstitial Rh atom, at the interface: it probably lies lower just beyond the searched zone, so it may not stay at the interface.", "r²SCAN": -1.84, "PBEsol": -1.88, "RPBE": -1.87}, {"member": "coincidence interface of Rh(111) with Ti-terminated TiN(111)", "r²SCAN": -0.44, "PBEsol": -0.43, "RPBE": -0.45}, {"member": "coincidence interface of Rh(111) with β-Si3N4(0001)", "r²SCAN": -1.14, "PBEsol": -1.2, "RPBE": -1.11}], "agreement": {"margin": 0.05, "all methods": {"on_each_member's_sign": {"agree": 3, "disagree": 0}, "on_each_pair's_order": {"agree": 3, "disagree": 0}}, "PBEsol against r²SCAN": {"on_each_member's_sign": {"agree": 3, "disagree": 0}, "on_each_pair's_order": {"agree": 3, "disagree": 0}, "mean_difference": -0.03, "mean_absolute_difference_as_percent_of_the_mean_size": 3.2, "mean_absolute_difference_in_changes_between_members_as_percent_of_their_mean_size": 5.0}, "RPBE against r²SCAN": {"on_each_member's_sign": {"agree": 3, "disagree": 0}, "on_each_pair's_order": {"agree": 3, "disagree": 0}, "mean_difference": -0.00333, "mean_absolute_difference_as_percent_of_the_mean_size": 2.0, "mean_absolute_difference_in_changes_between_members_as_percent_of_their_mean_size": 4.3}}}, {"quantity": "activation energy in the easiest direction less the perfect crystal's, in eV", "methods_and_checks": ["r²SCAN forms and saddles in the DFT code, from a learned potential's search, with the other methods as single points on those structures, scaled to their own lattices. They're at 0 K, with one defect in a small periodic cell. Each activation energy counts from the lowest state in its own cell, so an interface that binds the mover can have a higher one than the crystal and still carry more. H, B, C, N and O were made to travel only as interstitials. Guests weren't tried inside the liner or cap. This sort missed its lab check, of activation energies along wires' interfaces. Differences between liners or caps were off by 0.39 eV, or 128% of their measured size. Real liners and caps are often amorphous, and ours are crystals."], "members": [{"member": "coincidence interface of Rh(111) with O-terminated α-quartz SiO2(0001)", "note": "For Bi as an interstitial, or on a site beside an interstitial Rh atom, at the interface: at its highest point in either direction the two sides have sheared by 0.4 Å, which one defect couldn't do to a wide interface, so that barrier may depend on the cell's width. For Bi as an interstitial, or on a site beside an interstitial Rh atom, at the interface: the host can rebuild around it into a structure that is 0.91 eV lower in r²SCAN, at the relaxations' settings. That was set aside, so its forms here are only metastable, and a route through rebuilt ones might have a lower top. For Bi as an interstitial, or on a site beside an interstitial Rh atom, at the interface: it probably lies lower just beyond the searched zone, so it may not stay at the interface.", "r²SCAN": -0.57, "PBEsol": -0.67, "RPBE": -0.66}, {"member": "coincidence interface of Rh(111) with Ti-terminated TiN(111)", "r²SCAN": -0.2, "PBEsol": -0.23, "RPBE": -0.19}, {"member": "coincidence interface of Rh(111) with β-Si3N4(0001)", "r²SCAN": -0.43, "PBEsol": -0.54, "RPBE": -0.39}], "agreement": {"margin": 0.05, "all methods": {"on_each_member's_sign": {"agree": 3, "disagree": 0}, "on_each_pair's_order": {"agree": 3, "disagree": 0}}, "PBEsol against r²SCAN": {"on_each_member's_sign": {"agree": 3, "disagree": 0}, "on_each_pair's_order": {"agree": 3, "disagree": 0}, "mean_difference": -0.08, "mean_absolute_difference_as_percent_of_the_mean_size": 20.0, "mean_absolute_difference_in_changes_between_members_as_percent_of_their_mean_size": 21.6}, "RPBE against r²SCAN": {"on_each_member's_sign": {"agree": 3, "disagree": 0}, "on_each_pair's_order": {"agree": 3, "disagree": 0}, "mean_difference": -0.0133, "mean_absolute_difference_as_percent_of_the_mean_size": 11.7, "mean_absolute_difference_in_changes_between_members_as_percent_of_their_mean_size": 35.1}}}, {"quantity": "activation energy of that mover's dilute flux in the easiest direction less the perfect crystal's, in eV (with the segregation energy counted)", "methods_and_checks": ["r²SCAN forms and saddles in the DFT code, from a learned potential's search, with the other methods as single points on those structures, scaled to their own lattices. They're at 0 K, with one defect in a small periodic cell. Each activation energy counts from the lowest state in its own cell, so an interface that binds the mover can have a higher one than the crystal and still carry more. H, B, C, N and O were made to travel only as interstitials. Guests weren't tried inside the liner or cap. This sort missed its lab check, of activation energies along wires' interfaces. Differences between liners or caps were off by 0.39 eV, or 128% of their measured size. Real liners and caps are often amorphous, and ours are crystals."], "members": [{"member": "coincidence interface of Rh(111) with O-terminated α-quartz SiO2(0001)", "note": "For Bi as an interstitial, or on a site beside an interstitial Rh atom, at the interface: at its highest point in either direction the two sides have sheared by 0.4 Å, which one defect couldn't do to a wide interface, so that barrier may depend on the cell's width. For Bi as an interstitial, or on a site beside an interstitial Rh atom, at the interface: the host can rebuild around it into a structure that is 0.91 eV lower in r²SCAN, at the relaxations' settings. That was set aside, so its forms here are only metastable, and a route through rebuilt ones might have a lower top. For Bi as an interstitial, or on a site beside an interstitial Rh atom, at the interface: it probably lies lower just beyond the searched zone, so it may not stay at the interface.", "r²SCAN": -2.41, "PBEsol": -2.55, "RPBE": -2.53}, {"member": "coincidence interface of Rh(111) with Ti-terminated TiN(111)", "r²SCAN": -0.64, "PBEsol": -0.66, "RPBE": -0.63}, {"member": "coincidence interface of Rh(111) with β-Si3N4(0001)", "r²SCAN": -1.57, "PBEsol": -1.74, "RPBE": -1.5}], "agreement": {"margin": 0.05, "all methods": {"on_each_member's_sign": {"agree": 3, "disagree": 0}, "on_each_pair's_order": {"agree": 3, "disagree": 0}}, "PBEsol against r²SCAN": {"on_each_member's_sign": {"agree": 3, "disagree": 0}, "on_each_pair's_order": {"agree": 3, "disagree": 0}, "mean_difference": -0.11, "mean_absolute_difference_as_percent_of_the_mean_size": 7.1, "mean_absolute_difference_in_changes_between_members_as_percent_of_their_mean_size": 8.5}, "RPBE against r²SCAN": {"on_each_member's_sign": {"agree": 3, "disagree": 0}, "on_each_pair's_order": {"agree": 3, "disagree": 0}, "mean_difference": -0.0133, "mean_absolute_difference_as_percent_of_the_mean_size": 4.3, "mean_absolute_difference_in_changes_between_members_as_percent_of_their_mean_size": 10.7}}}]}